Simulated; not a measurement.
{"formula": "Ni12AgSb3", "space_group": "P4/mmm", "property": "magnetic ground state among collinear orders", "method": {"name": "r²SCAN", "program": "dft", "known_error": "On metals of V to Ni other than oxides and halides in our tests, it told rightly whether a magnet has a net moment or is an antiferromagnet in 82 of 96, made strong magnets' net moments 14% too large on average, and gave moments to 13 of 22 that have no magnetic order. Its competing phases and elements may have used any of our builds. Put on one zero, their energies agreed within 0.13 meV per atom in nine of ten, but about one magnetic run in fifty ended in another state."}, "notes": ["The moments are spins alone, and a site's is that within a sphere whose radius is about 0.4 of its atom's shortest bond.", "A label such as Ni1 counts that element's sites, in the structure's order.", "The values with spin–orbit coupling rest on a further run, with no atom moved and the spins started along c. All the others leave it out.", "Moments that are too large can reverse the polarisation's sign, as they do in iron.", "In our tests r²SCAN made most magnetic metals' net moments too large, a few by over half. A weak moment can be several times too large, and even a large one may not be real."], "caution": "Some of these results are doubtful; see the notes after them.", "values": {"magnetic_order": "ferromagnetic", "kind_of_order_is_decided_in_this_method": false, "net_moment_μB_per_formula_unit": 1.34, "magnetisation_T": 0.078, "site_moments_μB": {"Ni1": 0.73, "Ni4": 0.32, "Ni5": -0.11}, "spin_polarisation_at_fermi_level_percent": -33, "with_spin_orbit": {"sizes_of_spin_moments_μB": {"Ni": {"from": 0.01, "to": 0.72}}, "net_spin_moment_μB_per_formula_unit": 1.36}, "without_it_on_the_same_k_points": {"sizes_of_spin_moments_μB": {"Ni": {"from": 0.01, "to": 0.73}}, "net_spin_moment_μB_per_formula_unit": 1.37}, "list_of_orders": [{"order": "spins opposed in none of the Ni1–Ni1 pairs at 3.69 Å and all of the Ni4–Ni4 pairs at 11.01 Å", "energy_meV_per_magnetic_atom": -0.4}, {"order": "parallel spins", "energy_meV_per_magnetic_atom": 0}, {"order": "spins opposed in all of the Ni1–Ni1 pairs at 3.69 Å (0.6 μB on only 1/5 of the Ni)", "energy_meV_per_magnetic_atom": 70}]}, "structure": {"cell": {"a": 3.691, "c": 14.64}, "sites": [["Ni", "1a", 0, 0, 0], ["Ni", "1b", 0, 0, 0.5], ["Ni", "2g", 0, 0, 0.2537], ["Ni", "4i", 0, 0.5, 0.1238], ["Ni", "4i", 0, 0.5, 0.3748], ["Ag", "1c", 0.5, 0.5, 0], ["Sb", "1d", 0.5, 0.5, 0.5], ["Sb", "2h", 0.5, 0.5, 0.2446]], "relaxed_in": "r²SCAN", "starting_structure": "a guess, made by putting other elements into a known structure and scaling its cell"}, "ground_state": {"method": "r²SCAN", "program": "dft", "energy_above_hull_meV_per_atom": 84}, "notes_on_the_results": {"notes": ["By their coarse meshes of k-points, the list's energies can be several meV off.", "The polarisation is averaged over about 0.1 eV, and is negative since it favours the minority spin.", "The magnetic order is undecided, since the lowest states are too close to rank with confidence. One of them has opposed spins and no net moment, and the values are for another.", "This is the lowest state found from 15 collinear starts. The list's distances and energies, per magnetic atom, are from rougher runs with fewer k-points, on the structure relaxed from parallel spins. With the full k-points, and relaxed only where that promised a gain, the best other state lies 1.3 meV per magnetic atom higher. The list leaves out further states, from +73 up. The atoms that count as magnetic here are 1/12 of the Ni."]}}